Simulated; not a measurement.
{"formula": "Sr3TaP3O", "space_group": "Pnma", "property": "lattice thermal conductivity", "of": {"temperature_K": 600}, "method": {"name": "the phonons' Boltzmann equation with three-phonon, four-phonon and isotope scattering, and wave-like tunnelling between branches, on forces from r²SCAN+rVV10", "program": "The DFT code, phono3py 4.13 and FourPhonon 1.3, with our own scripts for the force constants", "known_error": "In our test of r²SCAN near 300 K on 44 crystals that are bonded in three dimensions, it lay typically 13% above single crystals' measured values and 50% above polycrystals', and one in ten was off by a factor of 2."}, "notes": ["The crystal is taken as perfectly ordered, and any mixing of its elements on one kind of site, as in a solid solution, would usually lower the conductivity, and greatly if their masses differ widely.", "The conductivity is a mean over directions, for the perfect lattice as it is at 0 K, whether or not that survives to this temperature.", "The force constants were fitted to the forces in 46 randomly displaced supercells, with Born charges found by perturbation theory with r²SCAN.", "The strongest bonds set the cubic forces' share, which says little of a loosely held atom.", "The carriers' medians are weighted by the heat that each mode carries, and that of the free path needn't be the product of the other two. These medians follow whichever modes still carry the heat, so more scattering can raise them.", "Branches are counted from the lowest at each wavevector.", "The phonons' mesh has 225 wavevectors, and a listed mode's share of the heat is that of all its equivalent wavevectors together. The modes nearest Γ also stand for the longer waves that the mesh misses, so their shares, and those of the lowest frequencies, depend on the mesh.", "Tunnelling between branches is in the conductivity, and is left out of the shares of the heat and of the medians.", "An element's sites are numbered in the order in which the structure lists them.", "Wavevectors q are in the reciprocal axes of the conventional cell.", "The values leave out spin–orbit coupling.", "The remaining notes are on the crystal's structure and ground state.", "The gap in r²SCAN+rVV10 is typically 20 to 30% too narrow, by our tests."], "structure": {"cell": {"a": 6.275, "b": 10.483, "c": 12.683}, "sites": [["Sr", "4c", 0.2332, 0.25, 0.1312], ["Sr", "8d", 0.2499, 0.542, 0.3707], ["Ta", "4c", 0.163, 0.25, 0.5497], ["P", "4c", 0.2384, 0.25, 0.3673], ["P", "8d", 0.2393, 0.55, 0.1231], ["O", "4c", 0.3641, 0.25, 0.9455]], "relaxed_in": "r²SCAN+rVV10", "starting_structure": "a guess, made by putting other elements into another crystal's structure, and relaxing or resizing it with learned potentials"}, "values": {"conductivity_W_per_m_K": 2.1, "conductivity_by_axis_W_per_m_K": {"a": 2.4, "b": 2.3, "c": 1.6}, "isotopically_pure_conductivity_W_per_m_K": 2.1, "conductivity_in_100_nm_grains_W_per_m_K": 1.4, "conductivity_by_axis_within_one_100_nm_grain_W_per_m_K": {"a": 1.6, "b": 1.8, "c": 1.0}, "frequency_below_which_heat_is_carried_in_100_nm_grains_cm-1": {"50%": 48, "90%": 92}, "percent_of_heat_by_the_lowest_three_branches_in_100_nm_grains": 53, "lattice_thermal_diffusivity_mm2_per_s": 1.4, "isochoric_heat_capacity_MJ_per_m3_K": 1.54, "heat_carriers": {"median_free_path_nm": 26, "median_speed_km_per_s": 2.3, "median_lifetime_ps": 9.5, "percent_of_heat_capacity_that_carries_half_the_heat": 0.74}, "frequency_below_which_heat_is_carried_cm-1": {"50%": 39, "90%": 77}, "percent_of_heat_by_frequency_cm-1": {"0 to 20": 26, "20 to 40": 27, "40 to 60": 25, "60 to 80": 13, "80 to 100": 3, "100 to 120": 2, "over 120": 4}, "percent_of_heat_by_branch": {"1": 30, "2": 22, "3": 13, "4": 10, "5": 6, "6": 2, "7 to 96": 17}, "modes_that_carry_the_most_heat": [{"branch": 2, "at": "q = (0, 0, 1/5)", "equivalent_wavevectors": 2, "frequency_cm-1": 12, "speed_km_per_s": 2.3, "lifetime_ps": 240, "percent_of_heat": 4.5}, {"branch": 1, "at": "q = (1/9, 0, 0)", "equivalent_wavevectors": 2, "frequency_cm-1": 14, "speed_km_per_s": 2.2, "lifetime_ps": 170, "percent_of_heat": 3.6}, {"branch": 2, "at": "q = (1/9, 0, 0)", "equivalent_wavevectors": 2, "frequency_cm-1": 14, "speed_km_per_s": 2.3, "lifetime_ps": 140, "percent_of_heat": 3.2}, {"branch": 2, "at": "q = (0, 1/5, 0)", "equivalent_wavevectors": 2, "frequency_cm-1": 14, "speed_km_per_s": 2.3, "lifetime_ps": 130, "percent_of_heat": 3.1}, {"branch": 1, "at": "q = (0, 0, 1/5)", "equivalent_wavevectors": 2, "frequency_cm-1": 10, "speed_km_per_s": 1.9, "lifetime_ps": 200, "percent_of_heat": 2.6}, {"branch": 1, "at": "q = (0, 1/5, 1/5)", "equivalent_wavevectors": 4, "frequency_cm-1": 18, "speed_km_per_s": 2.2, "lifetime_ps": 72, "percent_of_heat": 2.6}, {"branch": 1, "at": "q = (1/9, 0, 1/5)", "equivalent_wavevectors": 4, "frequency_cm-1": 17, "speed_km_per_s": 2.1, "lifetime_ps": 80, "percent_of_heat": 2.5}, {"branch": 4, "at": "q = (1/9, 0, 1/5)", "equivalent_wavevectors": 4, "frequency_cm-1": 34, "speed_km_per_s": 4.2, "lifetime_ps": 19, "percent_of_heat": 2.4}], "heat_capacity_weighted_anharmonic_linewidth_percent_of_frequency": 4.0, "cubic_forces_at_classical_thermal_displacements_percent_of_harmonic": 23, "four_phonon_percent_of_heat_carrying_phonons_scattering": 7, "tunnelling_percent_of_conductivity": 10}, "ground_state": {"method": "r²SCAN+rVV10", "program": "dft", "energy_above_hull_meV_per_atom": 0, "magnetic_order": "none"}, "notes_on_the_results": {"notes": ["The conductivity would be 8% higher without four-phonon scattering, and unchanged in the relaxation-time approximation.", "Our own correction for the longest sound waves, which phono3py's mesh samples poorly, gives 14% of the conductivity.", "The grains' walls are taken to scatter every phonon. The conductivity in grains includes 0.20 W/(m K) of tunnelling, which was calculated again with the walls' scattering added to the modes' widths. The values by axis within one grain include tunnelling.", "Tunnelling isn't calculated again for the mean values without four-phonon scattering and with one isotope of each element, but is held at 0.20 W/(m K).", "By the fitted force constants, the lowest optical mode at Γ is 30 cm⁻¹, moving the atoms mostly along b, with 47% of its kinetic energy on Sr (36% on Sr2 and 11% on Sr1), 31% on Ta and 20% on P (16% on P2); and the lowest mode of the waves that double the cell, at q = (0, 0, 1/2), is 23 cm⁻¹, moving the atoms mostly along b, with 47% of its kinetic energy on Sr (32% on Sr2 and 14% on Sr1), 33% on Ta and 18% on P (12% on P2). Under 40 cm⁻¹ the fit can be off by tens of cm⁻¹, and can hide a weak instability. A mode can be low because its atoms are heavy, so these shares needn't show which atom is held most loosely.", "A separate calculation of its harmonic spectrum, by frozen waves, found no imaginary mode at its own wavevectors."]}, "run_times": {"this_property": ["Drawing of randomly displaced supercells: 2 s on 4 vCPUs (AMD EPYC).", "r²SCAN+rVV10 single point, 50 runs: from 19 s (160 atoms, 1 k-point) to 2.7 min (160 atoms, 2×2×2 k-mesh) on 16 vCPUs, summing to 34 min.", "r²SCAN DFPT permittivity and Born charges with their ground state (32 atoms, 24 k-points, further k-points of its own for the field's response): 57 s on 16 vCPUs (Intel Xeon).", "phono3py and FourPhonon, phonon Boltzmann transport with three-phonon scattering and randomly sampled four-phonon processes, after a fit of force constants to given forces (32 atoms, 225 three-phonon q-points): 4.8 min on 16 vCPUs (AMD EPYC).", "Together these used 11 vCPU-hours."]}}